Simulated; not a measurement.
{"material": "I4/mcm CoSn₂(101) on R-3m MgCN₂(01-12)", "family": "metals on semiconductors and insulators", "design": {"substrate": "MgCN2", "film": "CoSn2", "fit": 1}, "method": "One abrupt interface between two stoichiometric slabs in vacuum, at 0 K, with the film strained to the substrate. Indices are on the axes of each space group's standard setting. Each crystal was relaxed beforehand in r²SCAN+rVV10 in VASP. The learned potential PET-MAD ranked its faces and endings, and with D3 chose the arrangement, and but for magnetic metals and some other magnets set the film's thinning and inner displacements and each slab's far face, which DFT holds as they are. r²SCAN+rVV10 in our DFT code (PAW, 480 eV, dipole correction) relaxed up to 6 Å on each side of the interface, and the same atoms of each slab alone, for up to three pairs of endings. The values are those of the pair with the highest work of separation less the cost of its two cuts, which is the potential's less what the bare slabs gain in DFT. Band edges are those of the unstrained bulk crystals in HSE06, plus any spin–orbit shift from r²SCAN in VASP, lined up by the atoms' potentials in each slab's middle, and followed to the interface along any field there.", "check_against_measurements": {"summary": "The barriers were compared with published measurements on 249 pairs, whatever face was measured and with a pair's two barriers related by its measured gap, and were 0.45 eV off for electrons and 0.53 for holes (root mean square), with the largest misses on wide gaps. Their differences between two substrates under one metal beat predicting none, though for electrons only narrowly without the gaps of over 5 eV, but those between two metals on one substrate didn't: they were 0.44 eV off against 0.38, though 70% of those measured at 0.2 eV or more had the right sign. The works were compared with those of 62 pairs, mostly from liquid drops on ceramics or glass and then raised by 28% (the median by which the solid metals' calculated surface energies exceed their liquids' measured surface tensions), and were 0.76 J/m² too high on average, most of all on nitrides, SiC and diamond, and their differences were worse than predicting none (1.04 against 0.54 J/m²). The dipole is unchecked. Where two metals' barriers were calculated to differ by 0.65 eV or more, the measured difference was typically a third of that, so a ranking of metals is the calculation's, and may not hold in real contacts. The 25 electron barriers that were calculated at 0.6 eV or less, with 1.5 eV or more for holes, were 0.5 eV too low on average. About a fifth of the library was added after this comparison: most of its magnets, ordered alloys and semimetals, every crystal of over 24 atoms, and those with Pr, Nd or a noble gas. Eleven electron barriers with those metals, seven of them Cr's, were then 0.77 eV off, or 0.43 without Cr on BN, which was 2.2 eV too low. Three more were stopped unfinished.", "properties": {"electron barrier": {"bar": "missed, with an error in a change of substrate of 0.63 eV, against a bar of 0.40 and 1.31 for predicting no change", "least_change_taken_as_resolved": "0.65 eV"}, "hole barrier": {"bar": "missed, with an error in a change of substrate of 0.80 eV, against a bar of 0.40 and 1.71 for predicting no change", "least_change_taken_as_resolved": "0.8 eV"}}, "failed": {"a barrier's change between two metals on one substrate": "an error of 0.44 eV, against a bar of 0.40 and 0.38 for predicting no change", "work of separation": "an error in a change of 1.04 J/m², against a bar of 0.45 and 0.54 for predicting no change"}}, "known_limit": "Against measurements of liquid metals on crystals with a gap, this method's works of separation did worse than predicting no change. They are those of ideal, clean faces, and can be many times the measured ones, above all on diamond, SiC and nitrides. Our DFT code often warns that a k-mesh, which is shifted off Γ, lacks the crystal's symmetry. For 107 bulk crystals with that warning, the HSE06 gaps were within 0.1 eV of VASP's. Its effect on the slabs is untested.", "warnings": ["Nothing tests how far the two crystals would react in time, or whether this interface could be grown. Other faces, endings or oxygen contents can give very different values."], "substrate": {"formula": "MgCN2", "space_group": "R-3m", "lattice_lengths_A": [3.243, 3.243, 14.116], "face": "(01-12)", "cells_in_the_ending": 1, "outer_planes_before_relaxing": "N, MgC at 0.5 Å, N at 0.9 Å, N at 2.6 Å", "on_the_relaxed_bare_face": "each element's outermost atom lies at a depth of 0.0 Å for N, 0.3 Å for C and 0.5 Å for Mg", "hse06_gap_eV": 5.03, "r2scan_rvv10_gap_without_spin_orbit_coupling_eV": 4.21, "spin_orbit_coupling_included": false, "bare_ionisation_energy_eV": 6.16, "bare_electron_affinity_eV": 1.13}, "film": {"formula": "CoSn2", "space_group": "I4/mcm", "lattice_lengths_A": [6.29, 6.29, 5.416], "face": "(101)", "cells_in_the_ending": 1, "outer_planes_before_relaxing": "Sn, Co at 0.3 Å, Sn at 0.7 Å, Sn at 2.1 Å", "on_the_relaxed_bare_face": "each element's outermost atom lies at a depth of 0.0 Å for Sn and 0.6 Å for Co", "note": "The lattice lengths are the unstrained crystal's, and the bare levels the strained film's.", "bare_work_function_eV": 4.35}, "fit": "4 cells of CoSn₂(101) on 6 of MgCN₂(01-12), with [1-1-1] along [01-1-1], in 98.5 Å² and 240 atoms; the film is strained by −1.8% and −3.9% in the plane and +3.2% along its normal", "values": {"electron_barrier_eV": 2.86, "hole_barrier_eV": 2.16, "work_of_separation_J_per_m2": 0.36, "shortest_distance_across_A": 2.8, "interface_dipole_eV": 0.36}, "standard_errors": {}, "definitions": {"electron_barrier_eV": "The substrate's conduction edge less the Fermi level.", "hole_barrier_eV": "The Fermi level less the substrate's valence edge.", "work_of_separation_J_per_m2": "The energy to part the interface into two relaxed slabs, with the film still strained.", "shortest_distance_across_A": "The shortest distance between an atom of the substrate and one of the film.", "interface_dipole_eV": "How far joining raises the film's levels against the substrate's, from where a common vacuum level puts them."}, "search": ["the learned potential PET-MAD, with D3's dispersion, relaxed 32 placings, and has a work of separation of 0.33 J/m² for this one", "MgCN₂ ends, before relaxing and in one cell of its face, in N, MgC at 0.5 Å, N at 0.9 Å, N at 2.6 Å", "CoSn₂ ends, before relaxing and in one cell of its face, in Sn, Co at 0.3 Å, Sn at 0.7 Å, Sn at 2.1 Å"], "other_endings": [], "bonding": "shortest distance across 2.80 Å (Sn–N, the film's atom first); contacts within 1.17 times their covalent radii and 0.7 Å of both atoms' shortest: none", "structure": {"cell_A": [[0.0, 5.064, 0.0], [-19.457, 0.0, 0.0], [0.0, 0.0, 44.8]], "symbols": "N Mg C N N Mg C N N Mg C N N Mg C N N Mg C N N Mg C N N Mg C N N Mg C N N Mg C N N Mg C N N Mg C N N Mg C N N Mg C N N Mg C N N Mg C N N Mg C N N Mg C N N Mg C N N Mg C N N Mg C N N Mg C N N Mg C N N Mg C N N Mg C N N Mg C N N Mg C N N Mg C N N Mg C N N Mg C N N Mg C N N Mg C N N Mg C N N Mg C N N Mg C N N Mg C N N Mg C N N Mg C N N Mg C N N Mg C N N Mg C N N Mg C N N Mg C N Sn Co Sn Sn Co Sn Sn Co Sn Sn Co Sn Sn Co Sn Sn Co Sn Sn Co Sn Sn Co Sn Sn Co Sn Sn Co Sn Sn Co Sn Sn Co Sn Sn Co Sn Sn Co Sn Sn Co Sn Sn Co Sn Sn Co Sn Sn Co Sn Sn Co Sn Sn Co Sn Sn Co Sn Sn Co Sn Sn Co Sn Sn Co Sn", "substrate_atoms": 168, "positions_from_the_learned_potential_A": [[-14.59, 2.48, 7.25], [-12.97, 3.78, 7.69], [-14.59, 1.31, 7.57], [-14.59, 0.13, 7.94], [-12.97, 3.56, 9.82], [-14.59, 4.95, 10.18], [-16.22, 2.41, 10.23], [-16.21, 1.26, 10.64], [-14.59, 4.58, 12.36], [-16.21, 0.91, 12.82], [-14.59, 3.44, 12.82], [-14.59, 2.3, 13.27], [-12.97, 0.56, 14.97], [-14.59, 1.95, 15.43], [-12.97, 4.48, 15.43], [-16.21, 3.34, 15.88], [-14.59, 1.59, 17.58], [-16.21, 2.99, 18.04], [-14.59, 0.46, 18.04], [-14.59, 4.38, 18.49], [-12.98, 2.62, 20.23], [-14.59, 4.03, 20.61], [-16.2, 1.51, 20.63], [-16.18, 0.36, 21.04], [-14.61, 3.72, 22.92], [-16.22, 0.11, 23.14], [-14.6, 2.56, 23.28], [-14.57, 1.4, 23.67], [-11.35, 2.48, 7.25], [-9.73, 3.78, 7.69], [-11.35, 1.31, 7.57], [-11.35, 0.13, 7.94], [-9.73, 3.56, 9.82], [-11.35, 4.95, 10.18], [-12.97, 2.41, 10.23], [-12.97, 1.26, 10.64], [-11.35, 4.58, 12.36], [-12.97, 0.91, 12.82], [-11.35, 3.44, 12.82], [-11.35, 2.3, 13.27], [-9.73, 0.56, 14.97], [-11.35, 1.95, 15.43], [-9.73, 4.48, 15.43], [-12.97, 3.34, 15.88], [-11.35, 1.59, 17.58], [-12.97, 2.99, 18.04], [-11.35, 0.46, 18.04], [-11.35, 4.38, 18.49], [-9.73, 2.63, 20.23], [-11.35, 4.01, 20.64], [-12.97, 1.48, 20.65], [-12.97, 0.33, 21.08], [-11.34, 3.7, 22.95], [-12.94, 0.04, 23.19], [-11.35, 2.52, 23.32], [-11.37, 1.36, 23.67], [-8.11, 2.48, 7.25], [-6.49, 3.78, 7.69], [-8.11, 1.31, 7.57], [-8.11, 0.13, 7.94], [-6.49, 3.56, 9.82], [-8.11, 4.95, 10.18], [-9.73, 2.41, 10.23], [-9.73, 1.26, 10.64], [-8.11, 4.58, 12.36], [-9.73, 0.91, 12.82], [-8.11, 3.44, 12.82], [-8.11, 2.3, 13.27], [-6.49, 0.56, 14.97], [-8.11, 1.95, 15.43], [-6.49, 4.48, 15.43], [-9.73, 3.34, 15.88], [-8.11, 1.59, 17.58], [-9.73, 2.99, 18.04], [-8.11, 0.46, 18.04], [-8.11, 4.38, 18.49], [-6.48, 2.65, 20.22], [-8.11, 4.02, 20.64], [-9.74, 1.48, 20.63], [-9.75, 0.33, 21.04], [-8.1, 3.75, 22.91], [-9.72, 0.07, 23.15], [-8.1, 2.57, 23.24], [-8.1, 1.39, 23.53], [-4.87, 2.48, 7.25], [-3.24, 3.78, 7.69], [-4.86, 1.31, 7.57], [-4.86, 0.13, 7.94], [-3.24, 3.56, 9.82], [-4.87, 4.95, 10.18], [-6.49, 2.41, 10.23], [-6.49, 1.26, 10.64], [-4.86, 4.58, 12.36], [-6.49, 0.91, 12.82], [-4.86, 3.44, 12.82], [-4.86, 2.3, 13.27], [-3.24, 0.56, 14.97], [-4.86, 1.95, 15.43], [-3.24, 4.48, 15.43], [-6.49, 3.34, 15.88], [-4.86, 1.59, 17.58], [-6.49, 2.99, 18.04], [-4.86, 0.46, 18.04], [-4.86, 4.38, 18.49], [-3.23, 2.65, 20.25], [-4.86, 4.03, 20.64], [-6.48, 1.49, 20.61], [-6.48, 0.34, 21.01], [-4.87, 3.78, 22.92], [-6.49, 0.11, 23.11], [-4.88, 2.59, 23.25], [-4.89, 1.42, 23.56], [-1.62, 2.48, 7.25], [-0.0, 3.78, 7.69], [-1.62, 1.31, 7.57], [-1.62, 0.13, 7.94], [-0.0, 3.56, 9.82], [-1.62, 4.95, 10.18], [-3.24, 2.41, 10.23], [-3.24, 1.26, 10.64], [-1.62, 4.58, 12.36], [-3.24, 0.91, 12.82], [-1.62, 3.44, 12.82], [-1.62, 2.3, 13.27], [-0.0, 0.56, 14.97], [-1.62, 1.95, 15.43], [-0.0, 4.48, 15.43], [-3.24, 3.34, 15.88], [-1.62, 1.59, 17.58], [-3.24, 2.99, 18.04], [-1.62, 0.46, 18.04], [-1.62, 4.38, 18.49], [-0.0, 2.66, 20.25], [-1.62, 4.04, 20.64], [-3.23, 1.5, 20.66], [-3.22, 0.36, 21.09], [-1.61, 3.76, 23.03], [-3.27, 0.12, 23.21], [-1.62, 2.6, 23.41], [-1.63, 1.43, 23.78], [-17.84, 2.48, 7.25], [-16.22, 3.78, 7.69], [-17.84, 1.31, 7.57], [-17.84, 0.13, 7.94], [-16.22, 3.56, 9.82], [-17.84, 4.95, 10.18], [-0.0, 2.41, 10.23], [-0.0, 1.26, 10.64], [-17.84, 4.58, 12.36], [0.0, 0.91, 12.82], [-17.84, 3.44, 12.82], [-17.84, 2.3, 13.27], [-16.21, 0.56, 14.97], [-17.84, 1.95, 15.43], [-16.21, 4.48, 15.43], [-19.46, 3.34, 15.88], [-17.84, 1.59, 17.58], [0.0, 2.99, 18.04], [-17.84, 0.46, 18.04], [-17.84, 4.38, 18.49], [-16.22, 2.66, 20.22], [-17.84, 4.06, 20.64], [-0.02, 1.51, 20.67], [-0.03, 0.37, 21.09], [-17.83, 3.81, 22.89], [-19.44, 0.13, 23.24], [-17.81, 2.62, 23.2], [-17.8, 1.46, 23.52], [-14.05, 1.02, 37.55], [-13.77, 3.55, 36.96], [-11.4, 2.51, 37.04], [-12.11, 4.98, 35.48], [-9.89, 3.72, 34.99], [-14.13, 2.43, 34.71], [-11.58, 2.51, 33.33], [-10.93, 5.05, 32.95], [-13.52, 5.04, 32.64], [-14.24, 2.59, 31.22], [-11.96, 1.32, 30.92], [-11.32, 3.87, 30.53], [-13.62, 0.16, 29.07], [-12.99, 2.69, 28.91], [-10.8, 1.4, 28.41], [-11.52, 3.83, 26.81], [-13.98, 4.06, 26.81], [-13.78, 1.53, 26.1], [-9.19, 4.82, 37.55], [-8.91, 2.29, 36.96], [-6.53, 1.25, 37.04], [-7.24, 3.71, 35.48], [-5.03, 2.45, 34.99], [-9.27, 1.17, 34.71], [-6.71, 1.24, 33.33], [-6.07, 3.78, 32.95], [-8.65, 3.77, 32.64], [-9.37, 1.32, 31.22], [-7.09, 0.05, 30.91], [-6.43, 2.58, 30.52], [-8.75, 3.93, 29.18], [-8.13, 1.39, 28.87], [-5.91, 0.1, 28.36], [-6.63, 2.6, 26.83], [-9.14, 2.84, 26.94], [-8.85, 0.31, 26.4], [-4.32, 3.55, 37.55], [-4.04, 1.02, 36.96], [-1.67, 5.04, 37.04], [-2.38, 2.44, 35.48], [-0.16, 1.19, 34.99], [-4.41, 4.97, 34.71], [-1.85, 5.04, 33.33], [-1.2, 2.51, 32.95], [-3.79, 2.51, 32.64], [-4.51, 0.04, 31.21], [-2.22, 3.84, 30.91], [-1.58, 1.31, 30.52], [-3.86, 2.62, 29.13], [-3.29, 0.07, 28.88], [-1.05, 3.98, 28.39], [-1.78, 1.26, 26.46], [-4.24, 1.52, 26.9], [-3.88, 4.02, 26.34], [-18.92, 2.29, 37.55], [-18.64, 4.82, 36.96], [-16.26, 3.78, 37.04], [-16.97, 1.18, 35.48], [-14.76, 4.98, 34.99], [-19.0, 3.7, 34.71], [-16.44, 3.77, 33.33], [-15.8, 1.25, 32.95], [-18.38, 1.24, 32.64], [-19.09, 3.85, 31.22], [-16.83, 2.58, 30.9], [-16.16, 0.06, 30.51], [-18.49, 1.41, 29.12], [-17.84, 3.92, 28.86], [-15.61, 2.65, 28.35], [-16.39, 0.04, 26.84], [-18.9, 0.26, 26.87], [-18.59, 2.8, 26.33]], "relaxed_positions_A": [[-14.59, 2.48, 7.25], [-12.97, 3.78, 7.69], [-14.59, 1.31, 7.57], [-14.59, 0.13, 7.94], [-12.97, 3.56, 9.82], [-14.59, 4.95, 10.18], [-16.22, 2.41, 10.23], [-16.21, 1.26, 10.64], [-14.59, 4.58, 12.36], [-16.21, 0.91, 12.82], [-14.59, 3.44, 12.82], [-14.59, 2.3, 13.27], [-12.97, 0.56, 14.97], [-14.59, 1.95, 15.43], [-12.97, 4.48, 15.43], [-16.21, 3.34, 15.88], [-14.59, 1.59, 17.58], [-16.21, 2.99, 18.04], [-14.59, 0.46, 18.04], [-14.59, 4.38, 18.49], [-12.97, 2.64, 20.22], [-14.59, 4.03, 20.65], [-16.21, 1.51, 20.62], [-16.19, 0.36, 21.03], [-14.6, 3.76, 22.89], [-16.21, 0.12, 23.16], [-14.6, 2.59, 23.25], [-14.58, 1.42, 23.62], [-11.35, 2.48, 7.25], [-9.73, 3.78, 7.69], [-11.35, 1.31, 7.57], [-11.35, 0.13, 7.94], [-9.73, 3.56, 9.82], [-11.35, 4.95, 10.18], [-12.97, 2.41, 10.23], [-12.97, 1.26, 10.64], [-11.35, 4.58, 12.36], [-12.97, 0.91, 12.82], [-11.35, 3.44, 12.82], [-11.35, 2.3, 13.27], [-9.73, 0.56, 14.97], [-11.35, 1.95, 15.43], [-9.73, 4.48, 15.43], [-12.97, 3.34, 15.88], [-11.35, 1.59, 17.58], [-12.97, 2.99, 18.04], [-11.35, 0.46, 18.04], [-11.35, 4.38, 18.49], [-9.72, 2.64, 20.22], [-11.35, 4.02, 20.67], [-12.97, 1.49, 20.64], [-12.97, 0.34, 21.06], [-11.34, 3.73, 22.92], [-12.96, 0.07, 23.2], [-11.35, 2.56, 23.3], [-11.37, 1.4, 23.66], [-8.11, 2.48, 7.25], [-6.49, 3.78, 7.69], [-8.11, 1.31, 7.57], [-8.11, 0.13, 7.94], [-6.49, 3.56, 9.82], [-8.11, 4.95, 10.18], [-9.73, 2.41, 10.23], [-9.73, 1.26, 10.64], [-8.11, 4.58, 12.36], [-9.73, 0.91, 12.82], [-8.11, 3.44, 12.82], [-8.11, 2.3, 13.27], [-6.49, 0.56, 14.97], [-8.11, 1.95, 15.43], [-6.49, 4.48, 15.43], [-9.73, 3.34, 15.88], [-8.11, 1.59, 17.58], [-9.73, 2.99, 18.04], [-8.11, 0.46, 18.04], [-8.11, 4.38, 18.49], [-6.48, 2.66, 20.22], [-8.11, 4.04, 20.66], [-9.74, 1.49, 20.63], [-9.75, 0.35, 21.04], [-8.1, 3.8, 22.9], [-9.73, 0.11, 23.17], [-8.1, 2.61, 23.23], [-8.1, 1.43, 23.52], [-4.87, 2.48, 7.25], [-3.24, 3.78, 7.69], [-4.86, 1.31, 7.57], [-4.86, 0.13, 7.94], [-3.24, 3.56, 9.82], [-4.87, 4.95, 10.18], [-6.49, 2.41, 10.23], [-6.49, 1.26, 10.64], [-4.86, 4.58, 12.36], [-6.49, 0.91, 12.82], [-4.86, 3.44, 12.82], [-4.86, 2.3, 13.27], [-3.24, 0.56, 14.97], [-4.86, 1.95, 15.43], [-3.24, 4.48, 15.43], [-6.49, 3.34, 15.88], [-4.86, 1.59, 17.58], [-6.49, 2.99, 18.04], [-4.86, 0.46, 18.04], [-4.86, 4.38, 18.49], [-3.24, 2.66, 20.22], [-4.86, 4.04, 20.66], [-6.48, 1.51, 20.61], [-6.48, 0.35, 21.01], [-4.87, 3.8, 22.91], [-6.48, 0.13, 23.14], [-4.88, 2.61, 23.25], [-4.88, 1.44, 23.57], [-1.62, 2.48, 7.25], [-0.0, 3.78, 7.69], [-1.62, 1.31, 7.57], [-1.62, 0.13, 7.94], [-0.0, 3.56, 9.82], [-1.62, 4.95, 10.18], [-3.24, 2.41, 10.23], [-3.24, 1.26, 10.64], [-1.62, 4.58, 12.36], [-3.24, 0.91, 12.82], [-1.62, 3.44, 12.82], [-1.62, 2.3, 13.27], [0.0, 0.56, 14.97], [-1.62, 1.95, 15.43], [0.0, 4.48, 15.43], [-3.24, 3.34, 15.88], [-1.62, 1.59, 17.58], [-3.24, 2.99, 18.04], [-1.62, 0.46, 18.04], [-1.62, 4.38, 18.49], [-0.0, 2.66, 20.22], [-1.62, 4.04, 20.68], [-3.24, 1.51, 20.64], [-3.23, 0.36, 21.06], [-1.62, 3.79, 22.94], [-3.25, 0.14, 23.21], [-1.62, 2.61, 23.3], [-1.62, 1.45, 23.65], [-17.84, 2.48, 7.25], [-16.22, 3.78, 7.69], [-17.84, 1.31, 7.57], [-17.84, 0.13, 7.94], [-16.22, 3.56, 9.82], [-17.84, 4.95, 10.18], [-0.0, 2.41, 10.23], [-0.0, 1.26, 10.64], [-17.84, 4.58, 12.36], [0.0, 0.91, 12.82], [-17.84, 3.44, 12.82], [-17.84, 2.3, 13.27], [-16.21, 0.56, 14.97], [-17.84, 1.95, 15.43], [-16.21, 4.48, 15.43], [-19.46, 3.34, 15.88], [-17.84, 1.59, 17.58], [0.0, 2.99, 18.04], [-17.84, 0.46, 18.04], [-17.84, 4.38, 18.49], [-16.22, 2.66, 20.21], [-17.84, 4.05, 20.66], [-0.01, 1.51, 20.64], [-0.01, 0.37, 21.06], [-17.83, 3.81, 22.87], [-19.45, 0.13, 23.22], [-17.81, 2.62, 23.2], [-17.81, 1.46, 23.53], [-14.07, 1.02, 37.65], [-13.79, 3.55, 37.06], [-11.42, 2.51, 37.14], [-12.13, 4.98, 35.58], [-9.91, 3.72, 35.09], [-14.16, 2.43, 34.81], [-11.6, 2.51, 33.43], [-10.95, 5.05, 33.05], [-13.54, 5.04, 32.74], [-14.26, 2.58, 31.28], [-11.97, 1.32, 31.0], [-11.32, 3.86, 30.62], [-13.61, 0.15, 29.15], [-13.0, 2.68, 28.98], [-10.8, 1.42, 28.44], [-11.52, 3.89, 26.91], [-14.0, 4.08, 26.89], [-13.74, 1.56, 26.28], [-9.21, 4.82, 37.65], [-8.93, 2.29, 37.06], [-6.56, 1.25, 37.14], [-7.27, 3.71, 35.58], [-5.05, 2.45, 35.09], [-9.29, 1.17, 34.81], [-6.74, 1.24, 33.43], [-6.09, 3.78, 33.05], [-8.67, 3.77, 32.74], [-9.39, 1.31, 31.28], [-7.11, 0.05, 30.99], [-6.44, 2.58, 30.61], [-8.76, 3.93, 29.23], [-8.13, 1.39, 28.94], [-5.91, 0.13, 28.43], [-6.64, 2.63, 26.93], [-9.16, 2.84, 26.98], [-8.83, 0.31, 26.46], [-4.35, 3.55, 37.65], [-4.07, 1.02, 37.06], [-1.69, 5.05, 37.14], [-2.4, 2.44, 35.58], [-0.18, 1.19, 35.09], [-4.43, 4.97, 34.81], [-1.87, 5.04, 33.43], [-1.23, 2.51, 33.05], [-3.81, 2.51, 32.74], [-4.52, 0.04, 31.28], [-2.24, 3.85, 30.99], [-1.58, 1.31, 30.6], [-3.88, 2.64, 29.2], [-3.27, 0.1, 28.93], [-1.04, 3.93, 28.46], [-1.78, 1.33, 26.86], [-4.28, 1.53, 26.94], [-3.9, 4.04, 26.42], [-18.94, 2.29, 37.65], [-18.66, 4.82, 37.06], [-16.28, 3.78, 37.14], [-16.99, 1.18, 35.58], [-14.78, 4.98, 35.09], [-19.02, 3.7, 34.81], [-16.46, 3.77, 33.43], [-15.82, 1.25, 33.05], [-18.4, 1.24, 32.74], [-19.11, 3.84, 31.29], [-16.84, 2.58, 31.0], [-16.16, 0.05, 30.61], [-18.47, 1.39, 29.2], [-17.83, 3.91, 28.95], [-15.62, 2.66, 28.42], [-16.39, 0.07, 26.91], [-18.89, 0.27, 26.96], [-18.58, 2.81, 26.4]], "largest_force_eV_per_A": 0.051}, "run_times": ["structure search with the learned potential PET-MAD and D3 (240 atoms): 685 s on 16 vCPUs (AMD EPYC).", "r²SCAN+rVV10 potentials and edges of a bulk crystal in our DFT code (4 atoms): 4 s on 16 vCPUs (AMD EPYC).", "HSE06 band edges of a bulk crystal in our DFT code (4 atoms): 6 s on 16 vCPUs (AMD EPYC).", "r²SCAN+rVV10 relaxation of a slab in our DFT code, 3 runs (72 to 240 atoms): 219 to 2,114 s each on 16 vCPUs (Intel Xeon).", "r²SCAN+rVV10 single point of a slab in our DFT code, 3 runs (72 to 240 atoms): 157 to 960 s each on 16 vCPUs (Intel Xeon)."]}